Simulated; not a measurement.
{"series": "Cu at the Σ3 (112)[1-10] symmetric tilt boundary of fcc metals", "what_changes": "the host", "about": "These values are gathered from the members' own records, and the series may have further members that aren't given here. A pair of members is compared in the methods that have both. The methods disagree on it if two put it in opposite orders, each by more than any stated margin, and it's otherwise too close to tell if one is within that margin. Signs are counted likewise. A percentage is null where the mean size is within the margin. Agreement between methods doesn't show that they're right.", "quantities": [{"quantity": "segregation energy, in eV: the guest's lowest form at the boundary less its lowest in the bulk, so negative where it's bound", "methods_and_checks": ["r²SCAN relaxations, from a learned potential's search, with the other methods as single points on those structures, scaled to their own lattices. They're at 0 K, with one guest in a small periodic cell. In our tests on 14 cases in metals, twice the area moved the lowest segregation energy by 0.04 eV on average (6% of the mean size, and at most 0.20 eV), and the change in the work of separation by 0.05 eV on average (5% of the mean size, and at most 0.39 eV). Harder searches on other potentials found a form over 0.05 eV lower, in the bulk or at the boundary, in none of 40 random cases, and on the faces in 1 of 40. This sort missed its lab check, of segregation energies in metals. Differences between guests' enthalpies in one metal were off by 0.43 eV, or 139% of their measured size. The median of three of our higher-energy boundaries stood for a polycrystal. Ours is the lowest site's energy at 0 K, while a measurement is made hot, and averages over many sites."], "members": [{"member": "Al", "r²SCAN": -0.24, "PBEsol": -0.26, "RPBE": -0.2}, {"member": "Rh", "r²SCAN": -0.15, "PBEsol": -0.17, "RPBE": -0.12}, {"member": "Ir", "r²SCAN": -0.22, "PBEsol": -0.2, "RPBE": -0.19}], "agreement": {"margin": 0.05, "all methods": {"on_each_member's_sign": {"agree": 3, "disagree": 0}, "on_each_pair's_order": {"agree": 1, "disagree": 0, "too_close_to_tell": 2}}, "PBEsol against r²SCAN": {"on_each_member's_sign": {"agree": 3, "disagree": 0}, "on_each_pair's_order": {"agree": 1, "disagree": 0, "too_close_to_tell": 2}, "mean_difference": -0.00667, "mean_absolute_difference_as_percent_of_the_mean_size": 9.8, "mean_absolute_difference_in_changes_between_members_as_percent_of_their_mean_size": 44.4}, "RPBE against r²SCAN": {"on_each_member's_sign": {"agree": 3, "disagree": 0}, "on_each_pair's_order": {"agree": 2, "disagree": 0, "too_close_to_tell": 1}, "mean_difference": 0.0333, "mean_absolute_difference_as_percent_of_the_mean_size": 16.4, "mean_absolute_difference_in_changes_between_members_as_percent_of_their_mean_size": 11.1}}}, {"quantity": "change in the ideal work of separation, in eV for each guest, when the boundary is parted into two free faces, with the guest in its lowest form on or just under either face", "methods_and_checks": ["r²SCAN relaxations, from a learned potential's search, with the other methods as single points on those structures, scaled to their own lattices. They're at 0 K, with one guest in a small periodic cell. In our tests on 14 cases in metals, twice the area moved the lowest segregation energy by 0.04 eV on average (6% of the mean size, and at most 0.20 eV), and the change in the work of separation by 0.05 eV on average (5% of the mean size, and at most 0.39 eV). Harder searches on other potentials found a form over 0.05 eV lower, in the bulk or at the boundary, in none of 40 random cases, and on the faces in 1 of 40. This sort passed its lab check, of the sign of a guest's effect on cohesion in metals. Most of those measurements are loose, and the size of the change is unchecked."], "members": [{"member": "Al", "r²SCAN": 0.19, "PBEsol": 0.22, "RPBE": 0.15}, {"member": "Rh", "r²SCAN": -0.45, "PBEsol": -0.53, "RPBE": -0.47}, {"member": "Ir", "r²SCAN": -0.67, "PBEsol": -0.76, "RPBE": -0.72}], "agreement": {"margin": 0.05, "all methods": {"on_each_member's_sign": {"agree": 3, "disagree": 0}, "on_each_pair's_order": {"agree": 3, "disagree": 0}}, "PBEsol against r²SCAN": {"on_each_member's_sign": {"agree": 3, "disagree": 0}, "on_each_pair's_order": {"agree": 3, "disagree": 0}, "mean_difference": -0.0467, "mean_absolute_difference_as_percent_of_the_mean_size": 15.3, "mean_absolute_difference_in_changes_between_members_as_percent_of_their_mean_size": 14.0}, "RPBE against r²SCAN": {"on_each_member's_sign": {"agree": 3, "disagree": 0}, "on_each_pair's_order": {"agree": 3, "disagree": 0}, "mean_difference": -0.0367, "mean_absolute_difference_as_percent_of_the_mean_size": 8.4, "mean_absolute_difference_in_changes_between_members_as_percent_of_their_mean_size": 3.5}}}]}